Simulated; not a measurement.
{"formula": "Ta2CrRu5B2", "space_group": "P4/mbm", "property": "Bader charges", "method": {"name": "r²SCAN, with Bader's analysis of the density", "program": "our DFT code", "known_error": "In our tests on over 100 crystals, our DFT code's and VASP's mean charges of an element differed by 0.01 e in the median, and by about 0.3 e at most, in perchlorates, where our DFT code's match a calculation with all the electrons."}, "notes": ["Sites are numbered by element in the order of the structure's list, and are given only where an element's atoms differ by 0.05 e or more.", "A Bader charge is not an oxidation state: in a salt it's usually smaller, and in an alloy it also counts how the atoms share the space.", "Our own script averages the atoms' charges, and gives any maximum of the density on a bond between two like atoms of a non-metal or metalloid to those atoms.", "Electrons between the atoms, as in an electride, count as an atom's unless the density has a maximum there.", "The values leave out spin–orbit coupling.", "The remaining notes are on the crystal's structure and ground state.", "r²SCAN can give a metal moments that are too large, or that the real one lacks, and can choose the wrong order."], "values": {"mean_charges_e": {"Ta": 1.46, "Cr": 0.82, "Ru": -0.63, "B": -0.29}, "charges_of_unlike_sites_e": {"Ru1": -0.51, "Ru2": -0.66}, "mean_basin_volumes_Å3": {"Ta": 12.8, "Cr": 9.9, "Ru": 15.4, "B": 7.1}}, "structure": {"cell": {"a": 9.248, "c": 2.968}, "sites": [["Ta", "4g", 0.1773, 0.6773, 0], ["Cr", "2a", 0, 0, 0], ["Ru", "2c", 0, 0.5, 0.5], ["Ru", "8j", 0.0709, 0.2149, 0.5], ["B", "4g", 0.3762, 0.8762, 0]], "relaxed_in": "r²SCAN", "starting_structure": "a guess, made by putting other elements into another crystal's structure, and relaxing or resizing it with learned potentials"}, "ground_state": {"method": "r²SCAN", "program": "our DFT code", "energy_above_hull_meV_per_atom": 0, "magnetic_order": "ferromagnetic"}, "run_times": {"this_property": ["Our DFT code, r²SCAN single point with Bader charges (20 atoms, 352 k-points, spin-polarised): 83 s on 16 vCPUs (Intel Xeon)."]}}